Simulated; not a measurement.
{"formula": "LaVSi", "space_group": "P4/nmm", "property": "plasma frequency and Fermi velocity", "method": {"name": "r²SCAN", "program": "The DFT code and BoltzTraP2 26.3.1", "known_error": "In our tests on 28 metals, its plasma frequencies missed the measured ones by 13% in the median and were mostly too high, most of all in the magnets Fe and FeSn, at 1.7 and 2.6 times the measured."}, "notes": ["BoltzTraP2 interpolated the bands from 592 irreducible k-points. The sums over the Fermi surface are at 300 K, without spin–orbit coupling, averaged over magnetic domains. The plasma frequency is Drude's, unscreened. All electrons are taken to have one mean free path λ, which isn't calculated. Correlations that make electrons heavier are left out.", "These are the figures of the magnetic order that is given, and can change much with that order."], "caution": "Some of these results are doubtful; see the notes after them.", "structure": {"origin_choice": 2, "cell": {"a": 3.926, "c": 8.496}, "sites": [["La", "2c", 0.25, 0.25, 0.3381], ["V", "2a", 0.75, 0.25, 0], ["Si", "2c", 0.25, 0.25, 0.8134]], "relaxed_in": "r²SCAN", "starting_structure": "a guess, made by putting other elements into a known structure and scaling its cell"}, "values": {"plasma_frequency_eV": 2.35, "rms_fermi_velocity_1e5_m_per_s": 2.7, "resistivity_times_mean_free_path_1e-16_ohm_m2": 26.7, "lowest_plasma_frequency_eV": 1.65, "highest_plasma_frequency_eV": 2.63, "resistivity_times_mean_free_path_along_best_axis_1e-16_ohm_m2": 21.5, "resistivity_times_mean_free_path_along_worst_axis_1e-16_ohm_m2": 51.1}, "ground_state": {"method": "r²SCAN", "program": "dft", "energy_above_hull_meV_per_atom": 124, "magnetic_order": "antiferromagnetic", "kind_of_order_is_decided_in_this_method": false}, "notes_on_the_results": {"notes": ["Those differ slightly, which adds to the error of any difference between the runs, and can by itself fail a check.", "The plasma frequency is 2.63 eV in the ab plane and 1.65 along c, with a root mean square of 2.35. On their own k-mesh, these sums have 0.63 states per eV and atom at the Fermi level.", "The resistivity times λ is 21.5 × 10⁻¹⁶ Ω m² in the ab plane and 51.1 along c, with a harmonic mean of 26.7.", "The remaining notes are on the crystal's structure and ground state.", "The magnetic order is undecided, since the lowest states are too close to rank with confidence. DFT often gives a metal weak moments that the real one lacks, so this one's may not be real.", "In its magnetic order, a distortion strains the crystal by up to 0.2%, which is averaged out in the structure that is given."]}, "run_times": {"this_property": ["r²SCAN single point with band energies, 6 runs (12 atoms, 384 k-points, spin-polarised): from 38 s (bands at 88 k-points) to 72 s (bands at 592 k-points) on 16 vCPUs (AMD EPYC), summing to 5.5 min.", "r²SCAN single point with band energies, 5 runs (12 atoms, 384 k-points, spin-polarised): from 97 s (bands at 88 k-points) to 4.7 min (bands at 217 k-points) on 16 vCPUs (AMD EPYC), summing to 15 min.", "r²SCAN single point with band energies, 3 runs (12 atoms, 384 k-points, spin-polarised): from 2.5 min (bands at 320 k-points) to 3.3 min (bands at 592 k-points) on 32 vCPUs (Intel Xeon), summing to 8.8 min.", "BoltzTraP2, band interpolation and Boltzmann transport, 3 runs (12 atoms, 14 bands): from 5 s (88 irreducible k-points) to 5 s (592 irreducible k-points) on 4 vCPUs (Intel Xeon), summing to 15 s.", "Together these used 10 vCPU-hours."]}}